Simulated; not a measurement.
{"formula": "La3AuGe2", "space_group": "Pnma", "property": "magnetic ground state among collinear orders", "method": {"name": "r²SCAN", "program": "dft", "known_error": "On metals with no moment on V to Ni or in an f shell in our tests, it told rightly whether a magnet has a net moment or is an antiferromagnet in 4 of 7, gave moments to 7 of 18 that have no magnetic order, and made weak magnets' moments several times too large. Its competing phases and elements may have used any of our builds. Put on one zero, their energies agreed within 0.13 meV per atom in nine of ten, but about one magnetic run in fifty ended in another state."}, "notes": ["The moments are spins alone, and a site's is that within a sphere whose radius is about 0.4 of its atom's shortest bond.", "A label such as La1 counts that element's sites, in the structure's order.", "The values with spin–orbit coupling rest on a further run, with no atom moved and the spins started along c. All the others leave it out.", "The polarisation is averaged over about 0.1 eV.", "r²SCAN can give a metal moments that are too large, or that the real one lacks, and can choose the wrong order."], "caution": "Some of these results are doubtful; see the notes after them.", "values": {"magnetic_order": "ferromagnetic", "kind_of_order_is_decided_in_this_method": true, "net_moment_μB_per_formula_unit": 1.79, "magnetisation_T": 0.12, "site_moments_μB": {"La1": 0.21, "La2": 0.22, "La3": 0.15, "Au": 0.04}, "spin_polarisation_at_fermi_level_percent": 37, "with_spin_orbit": {"sizes_of_spin_moments_μB": {"La": 0.19}, "net_spin_moment_μB_per_formula_unit": 1.74}, "without_it_on_the_same_k_points": {"sizes_of_spin_moments_μB": {"La": 0.19}, "net_spin_moment_μB_per_formula_unit": 1.79}, "list_of_orders": [{"order": "parallel spins", "energy_meV_per_magnetic_atom": 0}, {"order": "spins opposed in all of the La1–La1 pairs at 6.88 Å (0.2 μB on only 1/3 of the La)", "energy_meV_per_magnetic_atom": 7.8}, {"order": "spins opposed in all of the La1–La2 pairs at 4.34 Å and all of the La1–La1 pairs at 6.88 Å (0.2 μB on only 1/3 of the La)", "energy_meV_per_magnetic_atom": 7.8}]}, "structure": {"cell": {"a": 12.323, "b": 4.462, "c": 12.225}, "sites": [["La", "4c", 0.0544, 0.25, 0.125], ["La", "4c", 0.2056, 0.25, 0.8097], ["La", "4c", 0.3749, 0.25, 0.0617], ["Au", "4c", 0.1295, 0.25, 0.3722], ["Ge", "4c", 0.311, 0.25, 0.5017], ["Ge", "4c", 0.4809, 0.25, 0.8161]], "relaxed_in": "r²SCAN", "starting_structure": "a guess, made by putting other elements into a known structure and scaling its cell"}, "ground_state": {"method": "r²SCAN", "program": "dft", "energy_above_hull_meV_per_atom": 63}, "notes_on_the_results": {"notes": ["By their coarse meshes of k-points, the list's energies can be several meV off.", "This is the lowest state found from 33 collinear starts. The list's distances and energies, per La, are from rougher runs with fewer k-points, on the structure relaxed from parallel spins. With the two compared states relaxed and with the full k-points, the best other state lies 5.2 meV per La higher. The list leaves out further states, from +14.3 up."]}}